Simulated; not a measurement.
{"formula": "Ta2Co12P7", "space_group": "P-6", "property": "Bader charges", "method": {"name": "r²SCAN, with Bader's analysis of the density", "program": "our DFT code", "known_error": "In our tests on over 100 crystals, our DFT code's and VASP's mean charges of an element differed by 0.01 e in the median, and by about 0.3 e at most, in perchlorates, where our DFT code's match a calculation with all the electrons."}, "notes": ["Sites are numbered by element in the order of the structure's list, and are given only where an element's atoms differ by 0.05 e or more.", "A Bader charge is not an oxidation state: in a salt it's usually smaller, and in an alloy it also counts how the atoms share the space.", "Our own script averages the atoms' charges, and gives any maximum of the density on a bond between two like atoms of a non-metal or metalloid to those atoms.", "Electrons between the atoms, as in an electride, count as an atom's unless the density has a maximum there.", "The values leave out spin–orbit coupling.", "The remaining notes are on the crystal's structure and ground state.", "r²SCAN can give a metal moments that are too large, or that the real one lacks, and can choose the wrong order."], "structure": {"cell": {"a": 8.802, "c": 3.486}, "sites": [["Ta", "1a", 0, 0, 0], ["Ta", "1d", "1/3", "2/3", 0.5], ["Co", "3j", 0.1041, 0.4, 0], ["Co", "3j", 0.3892, 0.2125, 0], ["Co", "3k", 0.0535, 0.7739, 0.5], ["Co", "3k", 0.5347, 0.1005, 0.5], ["P", "1e", "2/3", "1/3", 0], ["P", "3j", 0.0804, 0.6287, 0], ["P", "3k", 0.2556, 0.0434, 0.5]], "relaxed_in": "r²SCAN", "starting_structure": "a guess, made by putting other elements into another crystal's structure, and relaxing or resizing it with learned potentials"}, "values": {"mean_charges_e": {"Ta": 1.57, "Co": 0.13, "P": -0.66}, "charges_of_unlike_sites_e": {"Co1": 0.02, "Co2": 0.06, "Co3": 0.01, "Co4": 0.41, "P1": -0.47, "P2": -0.68, "P3": -0.71}, "mean_basin_volumes_Å3": {"Ta": 13.1, "Co": 9.8, "P": 12.9}}, "ground_state": {"method": "r²SCAN", "program": "our DFT code", "energy_above_hull_meV_per_atom": 0, "magnetic_order": "ferromagnetic"}, "run_times": {"this_property": ["Our DFT code, r²SCAN single point with Bader charges (21 atoms, 504 k-points, spin-polarised): 1.9 min on 16 vCPUs (AMD EPYC)."]}}